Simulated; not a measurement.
{"formula": "Ba4Nb2TeO12", "space_group": "R3m", "property": "orbital make-up of the electronic states", "method": {"name": "r²SCAN, with Löwdin's projections of the states", "program": "our DFT code", "known_error": "In our tests on 61 crystals, our DFT code and VASP agreed within 0.05 eV on a centre and 1 point on a share nine times in ten, but another choice of orbitals often changes a share by 10 to 60% of itself, and typically moves a centre by 0.1 eV, or by 0.3 for an early metal's d and 0.7 for a metal's p."}, "notes": ["Our DFT code projects the states on free atoms' orbitals, made orthogonal by Löwdin's method, and our own script averages over energy, so counts and shares are approximate.", "A shell's centre is the mean energy of the middle 80% of its filled states, over all its element's atoms, and its marks are the means around their 10% and 90% points. Its count includes its share of the bonds, so a formally empty shell has one too.", "What a shell has below the lowest energy that is counted, as in the 2s bands of N, O and F, is left out, so its count can be short.", "Energies are from the valence-band top, and states are counted down to −12 eV, or −17 for Ba 5p and Te 5s. A shell may have gaps between its marks, so its centre is a mean and needn't be a level. Weight in a distant band can pull a mark far out, and the centre too.", "The shares of the highest filled and the lowest empty state are means over any states that are degenerate with them. Those within 0.3 eV can differ, since a flatter band nearby can outweigh that state.", "The rest of the states lies in shells that aren't named, such as most elements' outer s, or in no orbital, as between the atoms. Most metals' empty p shells aren't projected on, so their neighbours' counts and shares take in part of that weight.", "The empty d shell of Ba is projected on for the shares, and not for the counts.", "The d shell of Ba is wide enough to take in part of the neighbours' states, so its weight in the filled states can be too high.", "These states are calculated without spin–orbit coupling, which would split Ba 5p and Te 5p.", "The remaining notes are on the crystal's structure and ground state.", "In a wide-gap oxide of Ti, V, Nb, Ta, Mo or W, the gap in r²SCAN is typically 0 to 15% below the measured edge of absorption, by our tests."], "values": {"filled_shells": {"Ba 5p": {"electrons_per_atom": 5.9, "centre_eV": -10.24, "lower_mark_eV": -10.8, "upper_mark_eV": -8.8}, "Nb 4d": {"electrons_per_atom": 2.7, "centre_eV": -3.34, "lower_mark_eV": -5.2, "upper_mark_eV": -2.0}, "Te 5s": {"electrons_per_atom": 0.7, "centre_eV": -8.89, "lower_mark_eV": -10.3, "upper_mark_eV": -8.2}, "Te 5p": {"electrons_per_atom": 1.3, "centre_eV": -4.88, "lower_mark_eV": -5.9, "upper_mark_eV": -3.1}, "O 2p": {"electrons_per_atom": 5.1, "centre_eV": -1.9, "lower_mark_eV": -4.5, "upper_mark_eV": -0.5}}, "shares_within_0.3_eV_of_the_valence_band_top_percent": {"O 2p": 95, "Ba 5d": 2, "the rest": 2}, "shares_within_0.3_eV_of_the_conduction_band_bottom_percent": {"Nb 4d": 61, "O 2p": 23, "Ba 5d": 4, "Te 5s": 4, "Te 5p": 1, "the rest": 7}, "shares_of_the_highest_filled_state_percent": {"O 2p": 99, "the rest": 1}, "shares_of_the_lowest_empty_state_percent": {"Nb 4d": 58, "O 2p": 21, "Te 5s": 5, "Ba 5d": 2, "Te 5p": 2, "the rest": 12}}, "structure": {"cell": {"a": 5.793, "c": 28.393}, "sites": [["Ba", "3a", 0, 0, 0], ["Ba", "3a", 0, 0, 0.1478], ["Ba", "3a", 0, 0, 0.4228], ["Ba", "3a", 0, 0, 0.576], ["Nb", "3a", 0, 0, 0.2854], ["Nb", "3a", 0, 0, 0.8642], ["Te", "3a", 0, 0, 0.7063], ["O", "9b", 0.161, 0.839, 0.7402], ["O", "9b", 0.1695, 0.8305, 0.5023], ["O", "9b", 0.1711, 0.8289, 0.9172], ["O", "9b", 0.1721, 0.8279, 0.3299]], "relaxed_in": "r²SCAN", "starting_structure": "a guess, made by putting other elements into another crystal's structure, and relaxing or resizing it with learned potentials"}, "ground_state": {"method": "r²SCAN", "program": "our DFT code", "energy_above_hull_meV_per_atom": 1, "magnetic_order": "none"}, "notes_on_the_results": {"notes": ["The highest energy at which Ba 5p holds most of the states is −9.78 eV, and the next band begins 0.95 eV above that."]}, "run_times": {"this_property": ["Our DFT code, r²SCAN single point with density of states, 2 runs (19 atoms, 5×5×5 k-mesh, 11×11×11 k-mesh for the density of states): 51 to 64 s each on 16 vCPUs (AMD EPYC).", "Of these, the runs added for the analysis of the shells (methods run: r²SCAN) used 17 vCPU-minutes.", "Of these, the runs added for the analysis of the band edges (methods run: r²SCAN) used 14 vCPU-minutes.", "A calculation may also rest on runs that weren't added for it."]}}